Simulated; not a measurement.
{"material": "amorphous Si₈₄Sc₁₆ oxynitride with 35% N", "family": "silicate, aluminate and oxynitride glasses", "design": {"Al": 0, "Mg": 0, "Sr": 0, "La": 0, "Y": 0, "Sc": 16, "Ta": 0, "Ti": 0, "nitrogen": 35}, "nominal_atomic_percent": {"Si": 31.89, "Sc": 6.07, "O": 40.32, "N": 21.71}, "method": "One small cell of this glass, which a learned potential quenched from the melt. r²SCAN in the DFT code relaxed the atoms without spin, in a cell whose volume the potential had set, and HSE06 was run on the result. A gap lies between a cell's highest filled and lowest empty levels at Γ, so tail and defect states count. The formation energy is from the elements' crystals and O₂ and N₂ molecules, with no correction. The quench is many orders of magnitude faster than any real melt's, and the glass has no hydrogen or pores, so a deposited film may be denser or lighter. This composition may crystallise, unmix or lose nitrogen when it is really melted.", "check_against_measurements": "None of these values has been checked against measurements.", "atoms_in_the_cell": {"N": 17, "O": 32, "Sc": 5, "Si": 25}, "shows_crystalline_order": false, "formation_energy_ev_per_atom": -2.27, "r2scan_gap_ev": 3.118, "hse06_gap_ev": 4.267, "relaxation": {"converged": true, "steps": 7, "energy_change_ev": -0.134, "largest_force_left_ev_per_angstrom": 0.069}, "structure_from_the_learned_potential": {"cubic_cell_side_angstrom": 10.012, "positions_angstrom": {"N": [[0.805, 5.099, 0.188], [3.642, 1.096, 3.958], [9.622, 7.078, 5.892], [8.667, 2.487, 2.895], [3.806, 8.461, 0.158], [0.844, 4.577, 7.327], [9.96, 4.015, 4.863], [5.736, 8.787, 2.84], [4.142, 3.7, 0.96], [4.21, 8.249, 5.076], [2.865, 6.121, 1.772], [7.259, 1.727, 8.003], [7.0, 8.086, 5.433], [6.332, 7.461, 0.209], [1.404, 8.682, 0.596], [5.628, 5.734, 2.321], [1.313, 3.688, 2.406]], "O": [[5.894, 2.29, 3.073], [0.699, 1.338, 3.717], [5.487, 5.867, 6.029], [1.903, 2.342, 5.78], [5.314, 3.252, 5.499], [9.57, 0.352, 9.087], [1.861, 9.599, 5.303], [2.97, 8.622, 2.785], [7.399, 4.221, 6.926], [4.962, 0.578, 6.695], [8.275, 9.836, 3.849], [9.694, 2.147, 7.046], [4.94, 7.883, 7.631], [8.61, 4.904, 1.726], [6.036, 4.146, 9.069], [3.857, 3.877, 3.426], [5.768, 9.864, 9.092], [8.583, 3.429, 9.436], [7.247, 4.746, 4.373], [8.823, 9.73, 6.678], [9.52, 0.203, 1.636], [4.579, 2.2, 8.647], [8.863, 8.133, 0.272], [2.121, 6.304, 5.561], [2.374, 9.895, 8.248], [7.694, 7.792, 7.898], [2.699, 1.051, 0.599], [1.597, 6.73, 8.104], [0.612, 6.38, 2.95], [8.37, 5.822, 9.248], [7.715, 7.369, 2.863], [3.249, 4.587, 8.702]], "Sc": [[2.899, 2.397, 1.936], [1.794, 7.672, 4.329], [3.449, 9.362, 6.745], [7.041, 3.834, 2.522], [8.997, 5.854, 4.147]], "Si": [[5.218, 8.353, 9.263], [2.737, 7.795, 1.3], [1.707, 5.163, 8.713], [4.184, 4.969, 2.082], [7.173, 8.644, 3.816], [1.318, 5.301, 1.86], [4.725, 2.603, 4.109], [4.284, 9.223, 3.667], [0.927, 6.203, 6.657], [0.567, 3.271, 6.269], [0.113, 3.154, 3.439], [7.828, 7.303, 9.413], [5.651, 1.104, 8.043], [8.835, 0.959, 7.744], [6.246, 7.233, 1.951], [4.478, 3.672, 9.338], [9.105, 0.906, 2.987], [9.13, 4.771, 0.19], [2.586, 9.693, 9.806], [2.033, 1.096, 4.748], [6.353, 4.521, 5.716], [9.874, 9.358, 0.337], [7.337, 3.424, 8.355], [5.447, 7.491, 6.012], [8.398, 8.167, 6.485]]}}, "structure_relaxed_by_dft": {"cubic_cell_side_angstrom": 10.012, "positions_angstrom": {"N": [[0.799, 5.103, 0.19], [3.625, 1.114, 3.972], [9.613, 7.078, 5.912], [8.662, 2.479, 2.869], [3.832, 8.421, 0.158], [0.854, 4.577, 7.325], [9.96, 4.001, 4.856], [5.729, 8.797, 2.859], [4.148, 3.694, 0.962], [4.195, 8.246, 5.073], [2.842, 6.111, 1.787], [7.252, 1.727, 8.026], [6.99, 8.095, 5.431], [6.362, 7.478, 0.201], [1.439, 8.673, 0.554], [5.62, 5.743, 2.289], [1.308, 3.689, 2.404]], "O": [[5.891, 2.283, 3.109], [0.692, 1.378, 3.701], [5.5, 5.875, 6.036], [1.886, 2.322, 5.774], [5.292, 3.262, 5.511], [9.581, 0.322, 9.083], [1.827, 9.592, 5.269], [2.973, 8.619, 2.777], [7.389, 4.216, 6.924], [5.022, 0.592, 6.667], [8.267, 9.84, 3.851], [9.699, 2.136, 7.067], [4.941, 7.918, 7.61], [8.579, 4.906, 1.7], [6.032, 4.139, 9.086], [3.852, 3.883, 3.429], [5.715, 9.886, 9.101], [8.591, 3.441, 9.416], [7.235, 4.743, 4.373], [8.813, 9.743, 6.67], [9.556, 0.171, 1.652], [4.556, 2.209, 8.629], [8.906, 8.098, 0.286], [2.107, 6.301, 5.572], [2.466, 9.905, 8.251], [7.693, 7.836, 7.912], [2.757, 1.007, 0.645], [1.574, 6.729, 8.116], [0.588, 6.363, 2.976], [8.388, 5.831, 9.213], [7.7, 7.382, 2.854], [3.254, 4.619, 8.705]], "Sc": [[2.902, 2.402, 1.921], [1.8, 7.641, 4.331], [3.476, 9.443, 6.704], [7.038, 3.81, 2.535], [9.004, 5.818, 4.193]], "Si": [[5.237, 8.353, 9.257], [2.74, 7.778, 1.289], [1.708, 5.169, 8.72], [4.175, 4.965, 2.089], [7.165, 8.647, 3.811], [1.299, 5.297, 1.867], [4.712, 2.615, 4.119], [4.267, 9.221, 3.664], [0.923, 6.206, 6.678], [0.557, 3.271, 6.276], [0.119, 3.121, 3.428], [7.852, 7.306, 9.417], [5.639, 1.12, 8.053], [8.827, 0.959, 7.756], [6.238, 7.244, 1.948], [4.466, 3.675, 9.332], [9.092, 0.899, 2.967], [9.124, 4.779, 0.179], [2.645, 9.676, 9.802], [2.008, 1.092, 4.737], [6.338, 4.513, 5.72], [9.902, 9.334, 0.334], [7.331, 3.428, 8.361], [5.435, 7.495, 6.016], [8.386, 8.184, 6.487]]}}, "run_times": ["a learned potential's quench at 7 K/ps in LAMMPS, 4 melts to a run, 4 runs (398 to 403 atoms): 4,019 to 4,262 s each on 4 vCPUs (AMD EPYC).", "a learned potential's quench of 6 small cells in LAMMPS (79 atoms): 271 s on 4 vCPUs (AMD EPYC).", "r²SCAN relaxation, 6 runs (79 to 82 atoms): 26 to 61 s each on 16 vCPUs (Intel Xeon).", "r²SCAN single point, 6 runs (79 to 82 atoms): 8 to 14 s each on 16 vCPUs (Intel Xeon).", "HSE06 single point, 6 runs (79 to 82 atoms): 26 to 41 s each on 16 vCPUs (AMD EPYC, Intel Xeon)."]}